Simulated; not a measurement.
{"series": "Adsorption of the compounds MCl5 on amorphous Al₂O₃ with 7.2 F per nm²", "what_changes": "the central atom M", "about": "These values are gathered from the members' own records, and the series may have further members that aren't given here. A pair of members is compared in the methods that have both. The methods disagree on it if two put it in opposite orders, each by more than any stated margin, and it's otherwise too close to tell if one is within that margin. Signs are counted likewise. A percentage is null where the mean size is within the margin. Agreement between methods doesn't show that they're right.", "quantities": [{"quantity": "adsorption energy, in eV", "methods_and_checks": ["Plane-wave PAW DFT, with one adsorbate in a periodic slab's cell. A learned potential proposed the poses, r²SCAN+rVV10 relaxed the best, and the other functionals took its lowest structure, which they relaxed again on metals and left as it was elsewhere, so another form may be lower in them. Each value is for the lowest structure found in which the adsorbate stays whole, counted from the clean slab and the free adsorbate, and is negative for binding. A member that reacted in every start, or in effect in its lowest structure, is missing. Reactions weren't searched for and no barrier was calculated, so a member with no remark on a lower product may be only metastable too. Members can also differ in their cell, as each one's coverage shows, and unlike surfaces in their slab's thickness and in how fully they're ended."], "members": [{"member": "MoCl5", "note": "0.9 per nm²; Cl bonded to the surface's Al at 2.29 Å; counted from a metastable form of the clean slab; the search also met a lower product of a reaction, at -1.73 eV in r²SCAN+rVV10; its class is unchecked against measurements", "r²SCAN+rVV10": -1.47, "rev-vdW-DF2": -1.24, "RPBE-D3": -1.25, "HSE06-D3": -1.54, "ωB97M-V": -1.51}, {"member": "TaCl5", "note": "0.9 per nm²; Ta bonded to the surface's O at 1.86 Å, with 2 Al–O and 1 Al–F bonds of the slab opened, reaching below the outermost atoms; counted from a metastable form of the clean slab; its class is unchecked against measurements", "r²SCAN+rVV10": -1.49, "rev-vdW-DF2": -1.28, "RPBE-D3": -1.31, "HSE06-D3": -1.67, "ωB97M-V": -1.58}, {"member": "WCl5", "note": "0.9 per nm²; W bonded to the surface's O at 1.77 Å, with 2 W–Cl bonds much stretched, with 3 Al–O and 1 Al–F bonds of the slab opened, reaching below the outermost atoms; counted from a metastable form of the clean slab; its class is unchecked against measurements; its own record has a doubt", "r²SCAN+rVV10": -2.2, "rev-vdW-DF2": -1.81, "RPBE-D3": -1.76, "HSE06-D3": -2.45, "ωB97M-V": -2.29}], "agreement": {"margin": 0.05, "all methods": {"on_each_member's_sign": {"agree": 3, "disagree": 0}, "on_each_pair's_order": {"agree": 2, "disagree": 0, "too_close_to_tell": 1}}, "rev-vdW-DF2 against r²SCAN+rVV10": {"on_each_member's_sign": {"agree": 3, "disagree": 0}, "on_each_pair's_order": {"agree": 2, "disagree": 0, "too_close_to_tell": 1}, "mean_difference": 0.277, "mean_absolute_difference_as_percent_of_the_mean_size": 16.1, "mean_absolute_difference_in_changes_between_members_as_percent_of_their_mean_size": 24.7}, "RPBE-D3 against r²SCAN+rVV10": {"on_each_member's_sign": {"agree": 3, "disagree": 0}, "on_each_pair's_order": {"agree": 2, "disagree": 0, "too_close_to_tell": 1}, "mean_difference": 0.28, "mean_absolute_difference_as_percent_of_the_mean_size": 16.3, "mean_absolute_difference_in_changes_between_members_as_percent_of_their_mean_size": 35.6}, "HSE06-D3 against r²SCAN+rVV10": {"on_each_member's_sign": {"agree": 3, "disagree": 0}, "on_each_pair's_order": {"agree": 2, "disagree": 0, "too_close_to_tell": 1}, "mean_difference": -0.167, "mean_absolute_difference_as_percent_of_the_mean_size": 9.7, "mean_absolute_difference_in_changes_between_members_as_percent_of_their_mean_size": 24.7}, "ωB97M-V against r²SCAN+rVV10": {"on_each_member's_sign": {"agree": 3, "disagree": 0}, "on_each_pair's_order": {"agree": 2, "disagree": 0, "too_close_to_tell": 1}, "mean_difference": -0.0733, "mean_absolute_difference_as_percent_of_the_mean_size": 4.3, "mean_absolute_difference_in_changes_between_members_as_percent_of_their_mean_size": 6.8}}}]}